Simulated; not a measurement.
{"reaction": "Rh(acac)(CO) + H2 → RhH2(acac)(CO)", "what": "Oxidative addition in the gas: the metal inserts into the H–H bond of H2.", "abbreviations": {"acac": "acetylacetonate, C5H7O2"}, "about": "One reaction of two uncharged molecules in the gas. The first is a precursor for atomic layer or chemical vapour deposition, a fragment of one or the product of its earlier exchanges, and the other a co-reactant, etchant, by-product or radical that it may meet. Such reactions run where doses overlap, and are only analogues of those on a surface. The reaction was listed by rule, so the same pair may react faster in another way, and its molecules may never have been made. Each is taken as a monomer, though some, such as BH3 and many of Al's, dimerise. Formulas show which atoms are joined, and no multiple bonds.", "method": {"program": "PySCF 2.15.1, in Gaussian basis sets with density fitting. Elements beyond Kr have scalar-relativistic core potentials, and lighter ones no relativity.", "search": "The learned potential OrbMol-v2 searched each molecule's shapes, conformers and spins. It sought the path from random guesses with the bonds half made, and by drawing the free molecules together, and followed each saddle down on both sides. Isomers of one complex are taken to interconvert freely.", "structures": "The lowest few forms of each molecule and the lowest path's saddles were relaxed in ωB97X-D3(BJ), in def2-TZVP with def2-SVP on C and H. So were that path's intermediates, and the reactants' complex and the deepest one where the potential binds them by over 34 kJ/mol, in one whole spin. That functional also gave the harmonic vibrations (by finite differences), the dipoles, the Mayer bond orders and the Hirshfeld charges, whose free atoms are spherical, spin-restricted Hartree–Fock ones."}, "no_result": "No minimum was found in which RhH2(acac)(CO) stays as it's written. In ωB97X-D3(BJ) the lowest of its 2 starts relaxed to a form in which a new H–H bond has formed. So no path was sought.", "run_times": ["search over shapes, conformers and spins, with the learned potential OrbMol-v2, 3 runs (2 to 19 atoms): 12 to 76 s each on 4 vCPUs (Intel Xeon).", "ωB97X-D3(BJ) relaxations and vibrations, and single points in four functionals, in PySCF, 2 runs (17 to 19 atoms): 1,323 to 3,216 s each on 8 vCPUs (AMD EPYC).", "ωB97X-D3(BJ) relaxations and vibrations, and single points in four functionals, in PySCF (2 atoms): 8 s on 4 vCPUs (AMD EPYC)."]}